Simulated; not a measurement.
{"formula": "Mg3NpN4", "space_group": "I4/mmm", "property": "orbital make-up of the electronic states", "method": {"name": "r²SCAN, with Löwdin's projections of the states", "program": "our DFT code", "known_error": "In our tests on 61 crystals, our DFT code and VASP agreed within 0.05 eV on a centre and 1 point on a share nine times in ten, but another choice of orbitals often changes a share by 10 to 60% of itself, and typically moves a centre by 0.1 eV, or by 0.3 for an early metal's d and 0.7 for a metal's p."}, "notes": ["Our DFT code projects the states on free atoms' orbitals, made orthogonal by Löwdin's method, and our own script averages over energy, so counts and shares are approximate.", "A shell's centre is the mean energy of the middle 80% of its filled states, over all its element's atoms, and its marks are the means around their 10% and 90% points. Its count includes its share of the bonds, so a formally empty shell has one too.", "What a shell has below the lowest energy that is counted, as in the 2s bands of N, O and F, is left out, so its count can be short.", "Energies are from the valence-band top, and states are counted down to −12 eV. A shell may have gaps between its marks, so its centre is a mean and needn't be a level. Weight in a distant band can pull a mark far out, and the centre too.", "In reality the 5f states of Np are much changed by spin–orbit coupling and by correlation, which are left out, so their figures are only a rough guide.", "The shares of the highest filled and the lowest empty state are means over any states that are degenerate with them. Those within 0.3 eV can differ, since a flatter band nearby can outweigh that state.", "The rest of the states lies in shells that aren't named, such as most elements' outer s, or in no orbital, as between the atoms. Most metals' empty p shells aren't projected on, so their neighbours' counts and shares take in part of that weight.", "The d shell of Np is wide enough to take in part of the neighbours' states, so its weight in the filled states can be too high.", "The remaining notes are on the crystal's structure and ground state.", "A partly filled 5f shell has several states in r²SCAN, and a calculation can end in one that is up to 0.1 eV per atom above the lowest, with another gap and another ranking of the magnetic orders.", "The ground state's moments on neptunium are the spins alone, without the orbital moments that spin–orbit coupling brings. The real moments on neptunium, and their order, may be quite different, or they may vanish.", "r²SCAN puts the filled 5f levels of neptunium too high and the empty ones too low, so the real gap may be much wider than r²SCAN's.", "With spin–orbit coupling a gap in r²SCAN is usually too narrow, so it needn't be nearer the real one than the gap without.", "r²SCAN can choose the wrong magnetic order, or give one to a crystal that really has none."], "structure": {"cell": {"a": 4.54, "c": 8.716}, "sites": [["Mg", "2a", 0, 0, 0], ["Mg", "4d", 0, 0.5, 0.25], ["Np", "2b", 0, 0, 0.5], ["N", "4c", 0, 0.5, 0], ["N", "4e", 0, 0, 0.2695]], "relaxed_in": "r²SCAN", "starting_structure": "a guess, made by putting other elements into another crystal's structure, and relaxing or resizing it with learned potentials"}, "values": {"filled_shells": {"Np 6d": {"electrons_per_atom": 2.1, "centre_eV": -3.9, "lower_mark_eV": -5.3, "upper_mark_eV": -2.1}, "Np 5f": {"electrons_per_atom": 3.9, "centre_eV": -1.45, "lower_mark_eV": -3.4, "upper_mark_eV": -0.3}, "N 2p": {"electrons_per_atom": 4.3, "centre_eV": -2.57, "lower_mark_eV": -4.7, "upper_mark_eV": -1.0}}, "shares_within_0.3_eV_of_the_valence_band_top_percent": {"Np 5f": 73, "N 2p": 24, "the rest": 3}, "shares_within_0.3_eV_of_the_conduction_band_bottom_percent": {"Np 5f": 90, "N 2p": 5, "Np 6d": 1, "the rest": 3}, "shares_of_the_highest_filled_state_percent": {"N 2p": 62, "Np 5f": 28, "the rest": 10}, "shares_of_the_lowest_empty_state_percent": {"Np 5f": 92, "N 2p": 3, "the rest": 5}}, "ground_state": {"method": "r²SCAN", "program": "our DFT code", "energy_above_hull_meV_per_atom": 0, "magnetic_order": "antiferromagnetic"}, "run_times": {"this_property": ["Our DFT code, r²SCAN single point with density of states (16 atoms, 100 k-points, 1,089-point k-mesh for the density of states, spin-polarised): 33 s on 16 vCPUs (Intel Xeon)."]}}